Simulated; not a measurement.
{"formula": "RaSn(BO3)2", "space_group": "R-3", "property": "orbital make-up of the electronic states", "method": {"name": "r²SCAN, with Löwdin's projections of the states", "program": "our DFT code", "known_error": "In our tests on 61 crystals, our DFT code and VASP agreed within 0.05 eV on a centre and 1 point on a share nine times in ten, but another choice of orbitals often changes a share by 10 to 60% of itself, and typically moves a centre by 0.1 eV, or by 0.3 for an early metal's d and 0.7 for a metal's p."}, "notes": ["Our DFT code projects the states on free atoms' orbitals, made orthogonal by Löwdin's method, and our own script averages over energy, so counts and shares are approximate.", "A shell's centre is the mean energy of the middle 80% of its filled states, over all its element's atoms, and its marks are the means around their 10% and 90% points. Its count includes its share of the bonds, so a formally empty shell has one too.", "What a shell has below the lowest energy that is counted, as in the 2s bands of N, O and F, is left out, so its count can be short.", "Energies are from the valence-band top, and states are counted down to −12 eV, or −17 for Sn 5s. A shell may have gaps between its marks, so its centre is a mean and needn't be a level. Weight in a distant band can pull a mark far out, and the centre too.", "The shares of the highest filled and the lowest empty state are means over any states that are degenerate with them. Those within 0.3 eV can differ, since a flatter band nearby can outweigh that state.", "The empty d shell of Ra is projected on for the shares, and not for the counts.", "The d shell of Ra is wide enough to take in part of the neighbours' states, so its weight in the filled states can be too high.", "These states are calculated without spin–orbit coupling, which would split Sn 5p.", "The remaining notes are on the crystal's structure and ground state.", "Nearly all the compounds of Ra from which the hull is built are copies of like elements' compounds, so a missing competing phase is likelier than usual.", "The gap in r²SCAN is typically 20 to 30% too narrow, by our tests."], "caution": "Some of these results are doubtful; see the notes after them.", "structure": {"cell": {"a": 5.085, "c": 17.922}, "sites": [["Ra", "3a", 0, 0, 0], ["Sn", "3b", 0, 0, 0.5], ["B", "6c", 0, 0, 0.2302], ["O", "18f", 0.0325, 0.4446, 0.9011]], "relaxed_in": "r²SCAN", "starting_structure": "a guess, made by putting other elements into another crystal's structure, with its cell estimated from like compounds, by learned potentials and a fit to DFT's volumes"}, "values": {"filled_shells": {"Sn 5s": {"electrons_per_atom": 0.6, "centre_eV": -7.38, "lower_mark_eV": -8.4, "upper_mark_eV": -3.5}, "Sn 5p": {"electrons_per_atom": 1.0, "centre_eV": -4.81, "lower_mark_eV": -6.5, "upper_mark_eV": -1.7}, "B 2p": {"electrons_per_atom": 1.0, "centre_eV": -4.11, "lower_mark_eV": -6.4, "upper_mark_eV": -2.4}, "O 2p": {"electrons_per_atom": 5.0, "centre_eV": -2.45, "lower_mark_eV": -6.1, "upper_mark_eV": -0.4}}, "shares_within_0.3_eV_of_the_valence_band_top_percent": {"O 2p": 95, "Ra 6d": 1, "the rest": 3}, "shares_within_0.3_eV_of_the_conduction_band_bottom_percent": {"Sn 5s": 32, "O 2p": 13, "B 2p": 7, "Ra 6d": 1, "the rest": 46}, "shares_of_the_highest_filled_state_percent": {"O 2p": 96, "the rest": 3}, "shares_of_the_lowest_empty_state_percent": {"Sn 5s": 28, "O 2p": 11, "B 2p": 4, "Ra 6d": 1, "the rest": 56}}, "ground_state": {"method": "r²SCAN", "program": "our DFT code", "energy_above_hull_meV_per_atom": 0, "magnetic_order": "none"}, "notes_on_the_results": {"notes": ["The rest of the states lies in shells that aren't named, such as most elements' outer s, or in no orbital, as between the atoms. At the conduction-band bottom it is so large that the named shells are a poor description. Most metals' empty p shells aren't projected on, so their neighbours' counts and shares take in part of that weight."]}, "run_times": {"this_property": ["Our DFT code, r²SCAN single point with density of states, 2 runs (10 atoms, 6×6×6 k-mesh, 13×13×13 k-mesh for the density of states): 10 to 20 s each on 16 vCPUs.", "Of these, the runs added for the analysis of the shells (methods run: r²SCAN) used 5.3 vCPU-minutes.", "Of these, the runs added for the analysis of the band edges (methods run: r²SCAN) used 2.7 vCPU-minutes.", "A calculation may also rest on runs that weren't added for it."]}}